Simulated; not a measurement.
{"material": "Pnma CaTiO₃(001) on Pbca ZnAs(010)", "family": "junctions of semiconductors and insulators", "design": {"substrate": "ZnAs", "film": "CaTiO3", "fit": 1}, "method": "One abrupt interface between two stoichiometric slabs in vacuum, at 0 K, with the film strained to the substrate. Indices are on the axes of each space group's standard setting. Each crystal was relaxed beforehand in r²SCAN+rVV10 in VASP. The learned potential PET-MAD ranked its faces and endings, and with D3 chose the arrangement, and but for magnetic metals and some other magnets set the film's thinning and inner displacements and each slab's far face, which DFT holds as they are. r²SCAN+rVV10 in our DFT code (PAW, 480 eV, dipole correction) relaxed up to 6 Å on each side of the interface, and the same atoms of each slab alone, for up to three pairs of endings. The values are those of the pair with the highest work of separation less the cost of its two cuts, which is the potential's less what the bare slabs gain in DFT. Band edges are those of the unstrained bulk crystals in HSE06, plus any spin–orbit shift, lined up by the atoms' potentials in each slab's middle, and followed to the interface along any field there. The spin–orbit shifts of ZnAs are from r²SCAN in VASP.", "check_against_measurements": {"summary": "The valence offsets were compared with published measurements on 103 pairs, whatever face was measured, and the conduction offsets on 40, many of them derived from measured gaps. They were 0.91 and 0.93 eV off (root mean square). Half of the valence offsets were within 0.38 eV, but 19 missed by over 1 eV, and the worst by 3.9 eV. Sorted afterwards, those with a face that is said to be made neutral by a partly filled plane, or with a warning of a field, did no better than predicting no change, and those with a gap of over 6 eV were about 1.2 eV off. The work and the dipole are unchecked. About a fifth of the library was added after this comparison: most of its magnets, ordered alloys and semimetals, every crystal of over 24 atoms, and those with Pr, Nd or a noble gas.", "properties": {"valence offset": {"bar": "missed, with a mean error in a change of 0.92 eV, against a bar of 0.35 and 1.76 for predicting no change", "least_change_taken_as_resolved": "0.95 eV"}, "conduction offset": {"bar": "missed, with a mean error in a change of 0.70 eV, against a bar of 0.35 and 1.42 for predicting no change", "least_change_taken_as_resolved": "0.95 eV"}}}, "warnings": ["Nothing tests how far the two crystals would react in time, or whether this interface could be grown. Other faces, endings or oxygen contents can give very different values."], "caution": "Some of these results are doubtful; see the notes after them.", "substrate": {"formula": "ZnAs", "space_group": "Pbca", "lattice_lengths_A": [5.661, 7.215, 7.531], "face": "(010)", "cells_in_the_ending": 1, "outer_planes_before_relaxing": "Zn₂, As₂ at 0.3 Å, As₂ at 1.4 Å, Zn₂ at 1.7 Å", "on_the_relaxed_bare_face": "each element's outermost atom lies at a depth of 0.0 Å for As and 0.7 Å for Zn", "hse06_gap_eV": 0.91, "r2scan_rvv10_gap_without_spin_orbit_coupling_eV": 0.78, "spin_orbit_coupling_included": true, "bare_ionisation_energy_eV": 4.87, "bare_electron_affinity_eV": 3.96}, "film": {"formula": "CaTiO3", "space_group": "Pnma", "lattice_lengths_A": [5.444, 7.62, 5.363], "face": "(001)", "cells_in_the_ending": 1, "outer_planes_before_relaxing": "O₂, O at 0.7 Å, Ca₂Ti₂ at 1.1 Å, O at 1.5 Å", "on_the_relaxed_bare_face": "each element's outermost atom lies at a depth of 0.0 Å for O, 0.7 Å for Ca and 0.9 Å for Ti", "note": "The lattice lengths are the unstrained crystal's, and the bare levels the strained film's.", "hse06_gap_eV": 3.93, "r2scan_rvv10_gap_without_spin_orbit_coupling_eV": 2.82, "spin_orbit_coupling_included": false, "bare_ionisation_energy_eV": 7.16, "bare_electron_affinity_eV": 3.24}, "fit": "1 cell of CaTiO₃(001) on 1 of ZnAs(010), with [100] along [100], in 42.6 Å² and 126 atoms; the film is strained by +4.0% and −1.2% in the plane and −1.0% along its normal", "values": {"valence_offset_eV": -3.2, "conduction_offset_eV": -0.18, "work_of_separation_J_per_m2": 0.71, "shortest_distance_across_A": 1.97, "interface_dipole_eV": -0.91, "alignment": "staggered (type II), with the lower conduction edge in CaTiO₃ and the higher valence edge in ZnAs"}, "standard_errors": {}, "definitions": {"valence_offset_eV": "The film's valence edge less the substrate's.", "conduction_offset_eV": "The film's conduction edge less the substrate's.", "work_of_separation_J_per_m2": "The energy to part the interface into two relaxed slabs, with the film still strained.", "shortest_distance_across_A": "The shortest distance between an atom of the substrate and one of the film.", "interface_dipole_eV": "How far joining raises the film's levels against the substrate's, from where a common vacuum level puts them."}, "search": ["the learned potential PET-MAD, with D3's dispersion, relaxed 32 placings, and has a work of separation of 0.73 J/m² for this one", "ZnAs ends, before relaxing and in one cell of its face, in Zn₂, As₂ at 0.3 Å, As₂ at 1.4 Å, Zn₂ at 1.7 Å", "CaTiO₃ ends, before relaxing and in one cell of its face, in O₂, O at 0.7 Å, Ca₂Ti₂ at 1.1 Å, O at 1.5 Å"], "other_endings": [], "bonding": "shortest distance across 1.97 Å (O–Zn, the film's atom first); contacts within 1.17 times their covalent radii and 0.7 Å of both atoms' shortest: O–Zn 2.3 per nm² at 1.97 Å, Ca–As 2.3 per nm² at 2.97 Å, Ti–As 2.3 per nm² at 3.10 Å", "structure": {"cell_A": [[5.661, 0.0, 0.0], [0.0, 7.531, 0.0], [0.0, 0.0, 56.0]], "symbols": "Zn Zn As As As As Zn Zn Zn Zn As As As As Zn Zn Zn Zn As As As As Zn Zn Zn Zn As As As As Zn Zn Zn Zn As As As As Zn Zn Zn Zn As As As As Zn Zn Zn Zn As As As As Zn Zn O O O Ca Ti Ti Ca O O O O O O Ca Ti Ti Ca O O O O O O Ca Ti Ti Ca O O O O O O Ca Ti Ti Ca O O O O O O Ca Ti Ti Ca O O O O O O Ca Ti Ti Ca O O O O O O Ca Ti Ti Ca O O O", "substrate_atoms": 56, "positions_from_the_learned_potential_A": [[0.41, 6.59, 7.23], [3.24, 4.71, 7.23], [2.03, 0.74, 6.55], [4.86, 3.02, 6.54], [3.62, 6.97, 7.89], [0.79, 4.32, 7.89], [5.6, 1.32, 8.18], [2.77, 2.43, 8.18], [2.65, 6.54, 10.11], [5.48, 4.75, 10.11], [0.79, 0.77, 10.42], [3.62, 3.0, 10.42], [4.88, 6.77, 11.46], [2.05, 4.53, 11.46], [3.05, 1.0, 11.77], [0.22, 2.76, 11.77], [0.22, 6.53, 13.7], [3.05, 4.77, 13.7], [2.05, 0.76, 14.0], [4.88, 3.0, 14.0], [3.61, 6.77, 15.07], [0.78, 4.53, 15.07], [5.44, 1.0, 15.37], [2.61, 2.76, 15.37], [2.61, 6.53, 17.31], [5.44, 4.77, 17.31], [0.78, 0.76, 17.61], [3.61, 3.0, 17.61], [4.88, 6.77, 18.68], [2.05, 4.53, 18.68], [3.05, 1.0, 18.98], [0.22, 2.76, 18.98], [0.22, 6.53, 20.92], [3.05, 4.77, 20.92], [2.05, 0.76, 21.22], [4.88, 3.0, 21.22], [3.61, 6.77, 22.29], [0.78, 4.53, 22.29], [5.44, 1.0, 22.59], [2.61, 2.76, 22.59], [2.61, 6.53, 24.52], [5.44, 4.77, 24.52], [0.78, 0.76, 24.83], [3.61, 3.0, 24.83], [4.89, 6.75, 25.85], [2.03, 4.51, 25.89], [3.04, 1.0, 26.14], [0.15, 2.78, 26.25], [0.2, 6.23, 28.04], [2.83, 4.81, 28.21], [2.1, 0.68, 28.34], [4.79, 3.19, 28.52], [3.68, 6.76, 29.48], [0.77, 4.52, 29.74], [5.33, 0.92, 28.93], [2.45, 2.62, 29.8], [4.88, 5.49, 49.46], [4.88, 1.6, 49.45], [1.27, 3.54, 49.01], [3.62, 7.31, 48.55], [0.72, 1.7, 48.56], [0.72, 5.38, 48.56], [3.66, 3.54, 48.81], [1.26, 7.31, 48.57], [2.81, 5.21, 47.46], [2.81, 1.87, 47.45], [0.0, 5.16, 46.92], [0.0, 1.92, 46.92], [4.11, 7.31, 46.31], [1.39, 3.54, 45.95], [3.85, 1.66, 45.92], [3.85, 5.42, 45.92], [0.78, 7.3, 45.82], [3.79, 3.54, 45.49], [2.3, 5.75, 44.79], [2.3, 1.33, 44.79], [5.14, 5.73, 44.35], [5.14, 1.35, 44.35], [1.0, 3.54, 43.66], [3.66, 7.31, 43.3], [1.12, 1.66, 43.24], [1.11, 5.42, 43.24], [4.23, 3.54, 43.18], [1.23, 7.31, 42.83], [2.75, 5.12, 42.14], [2.75, 1.96, 42.13], [5.58, 5.12, 41.7], [5.58, 1.96, 41.7], [4.06, 7.31, 41.0], [1.4, 3.54, 40.65], [3.95, 1.66, 40.59], [3.94, 5.42, 40.59], [0.83, 7.31, 40.53], [3.83, 3.54, 40.18], [2.31, 5.73, 39.48], [2.31, 1.35, 39.48], [5.14, 5.73, 39.04], [5.14, 1.35, 39.04], [1.0, 3.54, 38.35], [3.66, 7.31, 38.0], [1.12, 1.66, 37.93], [1.11, 5.42, 37.93], [4.23, 3.54, 37.87], [1.23, 7.31, 37.52], [2.72, 5.11, 36.86], [2.73, 1.96, 36.83], [5.54, 5.11, 36.38], [5.56, 1.97, 36.36], [4.07, 7.31, 35.7], [1.41, 3.57, 35.37], [4.02, 1.66, 35.28], [3.98, 5.43, 35.26], [0.78, 7.27, 35.26], [3.74, 3.53, 34.87], [2.16, 5.7, 34.32], [2.23, 1.33, 34.24], [5.01, 5.66, 33.73], [5.04, 1.43, 33.67], [0.91, 3.52, 32.93], [4.07, 7.28, 32.36], [1.34, 1.61, 32.74], [1.39, 5.43, 32.67], [4.25, 3.55, 32.64], [0.96, 7.32, 32.24], [2.9, 5.22, 31.85], [2.77, 1.94, 31.61]], "relaxed_positions_A": [[0.41, 6.59, 7.23], [3.24, 4.71, 7.23], [2.03, 0.74, 6.55], [4.86, 3.02, 6.54], [3.62, 6.97, 7.89], [0.79, 4.32, 7.89], [5.6, 1.32, 8.18], [2.77, 2.43, 8.18], [2.65, 6.54, 10.11], [5.48, 4.75, 10.11], [0.79, 0.77, 10.42], [3.62, 3.0, 10.42], [4.88, 6.77, 11.46], [2.05, 4.53, 11.46], [3.05, 1.0, 11.77], [0.22, 2.76, 11.77], [0.22, 6.53, 13.7], [3.05, 4.77, 13.7], [2.05, 0.76, 14.0], [4.88, 3.0, 14.0], [3.61, 6.77, 15.07], [0.78, 4.53, 15.07], [5.44, 1.0, 15.37], [2.61, 2.76, 15.37], [2.61, 6.53, 17.31], [5.44, 4.77, 17.31], [0.78, 0.76, 17.61], [3.61, 3.0, 17.61], [4.88, 6.77, 18.68], [2.05, 4.53, 18.68], [3.05, 1.0, 18.98], [0.22, 2.76, 18.98], [0.22, 6.53, 20.92], [3.05, 4.77, 20.92], [2.05, 0.76, 21.22], [4.88, 3.0, 21.22], [3.61, 6.77, 22.29], [0.78, 4.53, 22.29], [5.44, 1.0, 22.59], [2.61, 2.76, 22.59], [2.61, 6.53, 24.52], [5.44, 4.77, 24.52], [0.78, 0.76, 24.83], [3.61, 3.0, 24.83], [4.89, 6.75, 25.85], [2.03, 4.51, 25.9], [3.05, 1.0, 26.14], [0.16, 2.78, 26.25], [0.23, 6.27, 28.06], [2.85, 4.82, 28.22], [2.11, 0.7, 28.36], [4.79, 3.2, 28.56], [3.71, 6.79, 29.48], [0.78, 4.55, 29.76], [5.38, 0.95, 29.06], [2.46, 2.64, 29.83], [4.87, 5.48, 49.47], [4.87, 1.59, 49.46], [1.27, 3.53, 49.02], [3.61, 7.3, 48.56], [0.71, 1.7, 48.57], [0.71, 5.37, 48.57], [3.66, 3.53, 48.82], [1.25, 7.3, 48.58], [2.8, 5.21, 47.47], [2.8, 1.86, 47.47], [-0.01, 5.16, 46.93], [-0.01, 1.91, 46.93], [4.1, 7.3, 46.32], [1.38, 3.53, 45.96], [3.84, 1.65, 45.93], [3.84, 5.42, 45.93], [0.77, 7.3, 45.83], [3.78, 3.53, 45.5], [2.3, 5.74, 44.8], [2.3, 1.33, 44.8], [5.13, 5.72, 44.36], [5.13, 1.35, 44.36], [0.99, 3.53, 43.67], [3.65, 7.3, 43.31], [1.11, 1.65, 43.25], [1.11, 5.41, 43.25], [4.22, 3.53, 43.19], [1.23, 7.3, 42.84], [2.75, 5.11, 42.15], [2.75, 1.95, 42.15], [5.58, 5.11, 41.71], [5.58, 1.95, 41.71], [4.06, 7.3, 41.01], [1.39, 3.53, 40.66], [3.94, 1.65, 40.6], [3.94, 5.41, 40.6], [0.82, 7.3, 40.54], [3.82, 3.53, 40.19], [2.3, 5.72, 39.49], [2.3, 1.35, 39.49], [5.13, 5.72, 39.05], [5.13, 1.35, 39.05], [0.99, 3.53, 38.36], [3.65, 7.3, 38.01], [1.11, 1.65, 37.95], [1.11, 5.41, 37.95], [4.22, 3.53, 37.88], [1.23, 7.3, 37.53], [2.71, 5.1, 36.88], [2.73, 1.95, 36.85], [5.54, 5.1, 36.39], [5.56, 1.97, 36.37], [4.06, 7.31, 35.72], [1.4, 3.56, 35.37], [4.0, 1.66, 35.3], [3.96, 5.42, 35.27], [0.77, 7.26, 35.25], [3.74, 3.52, 34.89], [2.16, 5.69, 34.33], [2.23, 1.32, 34.26], [4.99, 5.65, 33.74], [5.03, 1.42, 33.68], [0.91, 3.51, 32.94], [4.03, 7.27, 32.39], [1.33, 1.6, 32.75], [1.38, 5.42, 32.67], [4.25, 3.54, 32.66], [0.96, 7.31, 32.26], [2.9, 5.21, 31.86], [2.78, 1.93, 31.64]], "largest_force_eV_per_A": 0.061}, "notes_on_the_results": {"warnings": ["The slab of CaTiO₃ carries a field, by which its levels are put 0.14 eV lower at the interface than in its middle. The values are less sure for that.", "The comparison with measurements had no search of the whole zone, and took every spin–orbit shift from r²SCAN, so it doesn't test how the edges of ZnAs are found here."]}, "run_times": ["structure search with the learned potential PET-MAD and D3 (126 atoms): 451 s on 16 vCPUs (AMD EPYC).", "r²SCAN+rVV10 potentials and edges of a bulk crystal in our DFT code, 2 runs (16 to 20 atoms): 7 to 10 s each on 16 vCPUs (AMD EPYC).", "HSE06 band edges of a bulk crystal in our DFT code (16 atoms): 13 s on 16 vCPUs (AMD EPYC).", "HSE06 band edges of a bulk crystal in our DFT code (20 atoms): 12 s on 60 vCPUs (AMD EPYC).", "r²SCAN+rVV10 relaxation of a slab in our DFT code, 3 runs (56 to 126 atoms): 58 to 435 s each on 16 vCPUs (AMD EPYC).", "r²SCAN+rVV10 single point of a slab in our DFT code, 3 runs (56 to 126 atoms): 39 to 212 s each on 16 vCPUs (AMD EPYC).", "HSE06 band edges of ZnAs, at listed points and over the zone, in our DFT code (16 atoms): 15 s on 16 vCPUs (AMD EPYC).", "HSE06 band edges of CaTiO₃, at listed points and over the zone, in our DFT code (20 atoms): 14 s on 16 vCPUs (Intel Xeon)."]}